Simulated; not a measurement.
{"reaction": "Rh(Me-amd)(CO) + CH4 → RhH(Me-amd)(CH3)(CO)", "what": "Oxidative addition in the gas: the metal inserts into the C–H bond of CH4.", "abbreviations": {"Me-amd": "N,N'-dimethylacetamidinate, C4H9N2"}, "about": "One reaction of two uncharged molecules in the gas. The first is a precursor for atomic layer or chemical vapour deposition, a fragment of one or the product of its earlier exchanges, and the other a co-reactant, etchant, by-product or radical that it may meet. Such reactions run where doses overlap, and are only analogues of those on a surface. The reaction was listed by rule, so the same pair may react faster in another way, and its molecules may never have been made. Each is taken as a monomer, though some, such as BH3 and many of Al's, dimerise. Formulas show which atoms are joined, and no multiple bonds.", "method": {"program": "PySCF 2.15.1, in Gaussian basis sets with density fitting. Elements beyond Kr have scalar-relativistic core potentials, and lighter ones no relativity.", "search": "The learned potential OrbMol-v2 searched each molecule's shapes, conformers and spins. It sought the path from random guesses with the bonds half made, and by drawing the free molecules together, and followed each saddle down on both sides. Isomers of one complex are taken to interconvert freely.", "structures": "The lowest few forms of each molecule and the lowest path's saddles were relaxed in ωB97X-D3(BJ), in def2-TZVP with def2-SVP on C and H. So were that path's intermediates, and the reactants' complex and the deepest one where the potential binds them by over 34 kJ/mol, in one whole spin. That functional also gave the harmonic vibrations (by finite differences), the dipoles, the Mayer bond orders and the Hirshfeld charges, whose free atoms are spherical, spin-restricted Hartree–Fock ones.", "energies": "Single points on those structures in def2-TZVPD, with no counterpoise correction. ωB97M-V is the main method, and each molecule has the spin that is lowest in it. Open shells are unrestricted, and so is a singlet saddle, pair's complex or molecule with a partly filled d shell, where ωB97X-D3(BJ) finds that lower. Those states were tested for stability only in that functional, from which the others start. The d⁰ molecules of Cr, Ru and Os were tested too, unless a doubt says otherwise, but are taken as open shells only where all four functionals prefer that by 8 kJ/mol or more, since exact exchange favours it. Other singlet molecules are restricted and untested. r²SCAN has no exact exchange, and usually puts barriers too low. Spin–orbit coupling is left out, but for the levels of free O, OH and halogen atoms, which are from separate first-order PBE0 runs in our DFT code.", "thermal_terms": "Ideal gases at 1 bar, of rigid rotors with unscaled harmonic vibrations, each in one conformer. The entropy of modes under about 100 cm⁻¹ is damped by Grimme's formula. All the methods share these terms.", "rates": "Transition-state theory from the free reactants over each saddle, with Eckart's tunnelling. That is in series with their meeting, as hard spheres 5 Å across, and with the products' parting, by detailed balance with such a meeting (or for a single product, with its falling apart at kT/h). They're forward rates, in the limit of high pressure, with any complex in a steady state. An error of 10 kJ/mol changes one eightfold at 300 °C. The shared entropies' error can be tenfold too, and isn't in the spread."}, "known_errors": ["Against measurements on small molecules, ωB97M-V missed three of our five marks. Its reaction enthalpies are off by 7 kJ/mol on average (8%) in 27 cases with no transition metal, which passed, and by 20 (24%) in 14 with one, which missed. Its 16 rates of abstraction are off threefold on average, which passed. Its 12 other rates are off twentyfold, and their changes between like cases by 106%, which missed. The worst are its only two of transition metals: Ti(NMe2)4 with NH3 is ten million times too slow, for no known reason, and Fe(CO)4 with H2, which changes spin, 20,000 times too fast. Its 20 activation energies are off by 7 kJ/mol (42%), which missed. In that order CCSD(T), which lacks that Ti case, is off by 6%, 16%, elevenfold, eightfold and 21%. Four more cases have no calculated rate. Nearly all the rates are of silanes and germanes, and none is of Mo, W, Ru, Rh or Ir, nor of an exchange between centres, a silylation, an addition to an oxo or a transfer of O.", "In 47 random cases with a rate, most of them small, a separate search from other random starts gave one over ten times higher in 1 (2%), by 300,000 times, and over ten times lower in 2.", "DFT refines only the potential's lowest saddle for a stage, unless that fails. "], "molecules": {"Rh(Me-amd)(CO)": {"spin": "singlet", "charges_e": ["Rh +0.21"], "dipole_D": 3.71, "symmetry_number": 1}, "CH4": {"spin": "singlet", "reacting_bonds": ["C–H 1.10 Å, order 1.00"], "dipole_D": 0.0, "symmetry_number": 12}, "RhH(Me-amd)(CH3)(CO)": {"spin": "singlet", "reacting_bonds": ["Rh–C 2.05 Å, order 0.96", "Rh–H 1.50 Å, order 0.96"], "charges_e": ["Rh +0.41"], "dipole_D": 2.81, "symmetry_number": 1}}, "the_parted_bond_in_the_product": "C–H 2.42 Å, order 0.05", "reaction_enthalpy_at_298_K_kJ_mol": {"ωB97M-V": -17.2, "PW6B95-D3(BJ)": -7.8, "PBE0-D3(BJ)": -23.1, "r²SCAN-D4": -42.6, "range": "34.8 kJ/mol, 153% of their mean size", "signs": "agree"}, "of_which_zero_point_kJ_mol": -0.8, "reaction_entropy_at_298_K_J_mol_K": -131.6, "ωB97M-V_reaction_free_energy_at_1_bar_kJ_mol": {"100 °C": 32.3, "200 °C": 45.8, "300 °C": 59.1, "400 °C": 72.2}, "paths": [{"whole_spin": "singlet", "tries": 168, "path": "The lowest found. A lower one may exist.", "stages": [{"saddle_between": "the reactants' complex and the product, by descents on the potential, whose saddle is like this one", "imaginary_mode_cm-1": "602i", "enthalpy_over_the_free_reactants_at_298_K_kJ_mol": {"ωB97M-V": -11.1, "PW6B95-D3(BJ)": -3.0, "PBE0-D3(BJ)": -19.0, "r²SCAN-D4": -36.2, "range": "33.2 kJ/mol, 192% of their mean size", "signs": "agree"}, "of_which_zero_point_kJ_mol": -1.6, "entropy_at_298_K_J_mol_K": -142.0, "parting": ["C–H 1.66 Å, order 0.26"], "forming": ["Rh–C 2.09 Å, order 0.80", "Rh–H 1.53 Å, order 0.76"], "charge_on_the_first_reactants_atoms_e": 0.08, "structure_Å": "Rh 0.00 0.00 0.00; C -2.24 -1.27 2.05; H -2.24 -1.95 2.92; H -2.72 -1.82 1.22; H -2.88 -0.40 2.29; N -0.90 -0.91 1.66; C -0.10 -0.21 2.46; C -0.41 0.16 3.88; H -0.86 1.16 3.91; H -1.11 -0.55 4.33; H 0.51 0.19 4.49; N 1.00 0.20 1.81; C 1.91 1.17 2.38; H 2.38 0.79 3.30; H 1.42 2.13 2.61; H 2.71 1.36 1.66; C -1.14 -0.31 -1.43; O -1.83 -0.48 -2.32; C 1.64 0.44 -1.23; H 2.05 -0.59 -1.22; H 0.36 1.33 -0.67; H 2.37 1.12 -0.77; H 1.48 0.74 -2.27"}], "lowest_complexes_found": [{"what": "the reactants' complex", "enthalpy_over_the_free_reactants_at_298_K_kJ_mol": {"ωB97M-V": -53.4, "PW6B95-D3(BJ)": -49.8, "PBE0-D3(BJ)": -56.5, "r²SCAN-D4": -61.2, "range": "11.4 kJ/mol, 21% of their mean size", "signs": "agree"}, "entropy_at_298_K_J_mol_K": -131.0, "parting": ["C–H 1.13 Å, order 0.85"], "forming": ["Rh–C 2.42 Å, order 0.23", "Rh–H 1.91 Å, order 0.19"], "charge_on_the_first_reactants_atoms_e": -0.05}]}], "rates": {"°C": [100, 200, 300, 400], "log10_rate_constant_cm3_per_molecule_and_s": {"ωB97M-V": [-12.3, -12.5, -12.5, -12.5], "PW6B95-D3(BJ)": [-13.4, -13.4, -13.3, -13.2], "PBE0-D3(BJ)": [-11.2, -11.6, -11.8, -11.9], "r²SCAN-D4": [-9.4, -9.8, -10.3, -10.6], "range": [4.0, 3.6, 3.0, 2.6]}, "ωB97M-V_log10_chance_per_collision": [-3.1, -3.3, -3.4, -3.4], "ωB97M-V_limited_at_300_°C_by": "a saddle", "ωB97M-V_tunnelling_factor_at_the_highest_saddle": [1.0, 1.0, 1.0, 1.0]}, "doubts": ["A single product has to lose its energy in collisions, so at a reactor's low pressure the rate can be far lower, or the product may fall apart in another way.", "Some of these results are doubtful; see the notes after them."], "notes_on_the_results": {"doubts": ["Its highest saddle lies below the free reactants in electronic energy, where transition-state theory overstates the rate. No barrier was sought on the way into the complex before it."]}, "run_times": ["search over shapes, conformers and spins, with the learned potential OrbMol-v2, 3 runs (5 to 23 atoms): 9 to 160 s each on 4 vCPUs (AMD EPYC, Intel Xeon).", "ωB97X-D3(BJ) relaxations and vibrations, and single points in four functionals, in PySCF, 2 runs (18 to 23 atoms): 2,462 to 4,870 s each on 8 vCPUs (AMD EPYC).", "ωB97X-D3(BJ) relaxations and vibrations, and single points in four functionals, in PySCF (5 atoms): 15 s on 4 vCPUs (AMD EPYC).", "search for a reaction's path, with the learned potential OrbMol-v2, 2 runs (23 atoms): 899 to 922 s each on 16 vCPUs (AMD EPYC).", "ωB97X-D3(BJ) saddle search and vibrations, and single points in four functionals, in PySCF (23 atoms): 1,650 s on 8 vCPUs (AMD EPYC).", "ωB97X-D3(BJ) relaxation of a complex, its vibrations, and single points in four functionals, in PySCF (23 atoms): 1,974 s on 8 vCPUs (AMD EPYC)."]}